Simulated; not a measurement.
{"formula": "ZrNb3O6", "space_group": "R-3", "property": "lattice thermal conductivity", "of": {"temperature_K": 600}, "method": {"name": "the phonons' Boltzmann equation with three-phonon, four-phonon and isotope scattering, and wave-like tunnelling between branches, on forces from r²SCAN", "program": "The DFT code, phono3py 4.13 and FourPhonon 1.3, with our own scripts for the force constants", "known_error": "In our test of r²SCAN near 300 K on 44 crystals that are bonded in three dimensions, it lay typically 13% above single crystals' measured values and 50% above polycrystals', and one in ten was off by a factor of 2."}, "notes": ["The crystal is taken as perfectly ordered, and any mixing of its elements on one kind of site, as in a solid solution, would usually lower the conductivity, and greatly if their masses differ widely.", "The conductivity is a mean over directions, for the perfect lattice as it is at 0 K, whether or not that survives to this temperature.", "The force constants were fitted to the forces in 70 randomly displaced supercells, with Born charges found by perturbation theory with r²SCAN.", "The strongest bonds set the cubic forces' share, which says little of a loosely held atom.", "The carriers' medians are weighted by the heat that each mode carries, and that of the free path needn't be the product of the other two. These medians follow whichever modes still carry the heat, so more scattering can raise them.", "Branches are counted from the lowest at each wavevector.", "The phonons' mesh has 441 wavevectors, and a listed mode's share of the heat is that of all its equivalent wavevectors together. The modes nearest Γ also stand for the longer waves that the mesh misses, so their shares, and those of the lowest frequencies, depend on the mesh.", "Tunnelling between branches is in the conductivity, and is left out of the shares of the heat and of the medians.", "The grains' walls are taken to scatter every phonon. The values by axis within one grain have the bulk crystal's tunnelling.", "An element's sites are numbered in the order in which the structure lists them.", "Wavevectors q are in the reciprocal axes of the conventional cell.", "The remaining notes are on the crystal's structure and ground state.", "The gap in r²SCAN is typically 20 to 30% too narrow, by our tests."], "values": {"conductivity_W_per_m_K": 5.6, "conductivity_by_axis_W_per_m_K": {"a": 5.3, "b": 5.3, "c": 6.2}, "isotopically_pure_conductivity_W_per_m_K": 5.6, "conductivity_in_100_nm_grains_W_per_m_K": 3.5, "conductivity_by_axis_within_one_100_nm_grain_W_per_m_K": {"a": 3.3, "b": 3.3, "c": 3.8}, "frequency_below_which_heat_is_carried_in_100_nm_grains_cm-1": {"50%": 72, "90%": 189}, "percent_of_heat_by_the_lowest_three_branches_in_100_nm_grains": 83, "lattice_thermal_diffusivity_mm2_per_s": 2.0, "isochoric_heat_capacity_MJ_per_m3_K": 2.74, "heat_carriers": {"median_free_path_nm": 49, "median_speed_km_per_s": 3.5, "median_lifetime_ps": 12, "percent_of_heat_capacity_that_carries_half_the_heat": 0.46}, "frequency_below_which_heat_is_carried_cm-1": {"50%": 56, "90%": 122}, "percent_of_heat_by_frequency_cm-1": {"0 to 25": 7, "25 to 50": 39, "50 to 75": 24, "75 to 100": 16, "100 to 125": 5, "125 to 150": 2, "150 to 175": 1, "175 to 200": 1, "200 to 225": 1, "over 225": 5}, "percent_of_heat_by_branch": {"1": 40, "2": 28, "3": 22, "4": 1, "5": 1, "6": 1, "7 to 60": 7}, "modes_that_carry_the_most_heat": [{"branch": 1, "at": "q = (1/7, 0, 0)", "equivalent_wavevectors": 6, "frequency_cm-1": 20, "speed_km_per_s": 3.6, "lifetime_ps": 87, "percent_of_heat": 7.2}, {"branch": 3, "at": "q = (1/7, 0, 0)", "equivalent_wavevectors": 6, "frequency_cm-1": 44, "speed_km_per_s": 6.5, "lifetime_ps": 23, "percent_of_heat": 6.1}, {"branch": 1, "at": "q = (0, 1/7, 1/3)", "equivalent_wavevectors": 6, "frequency_cm-1": 33, "speed_km_per_s": 3.4, "lifetime_ps": 63, "percent_of_heat": 4.6}, {"branch": 2, "at": "q = (1/7, 0, 1/3)", "equivalent_wavevectors": 6, "frequency_cm-1": 36, "speed_km_per_s": 3.9, "lifetime_ps": 44, "percent_of_heat": 4.1}, {"branch": 2, "at": "q = (1/7, 0, 0)", "equivalent_wavevectors": 6, "frequency_cm-1": 27, "speed_km_per_s": 4.4, "lifetime_ps": 32, "percent_of_heat": 3.9}, {"branch": 1, "at": "q = (1/7, 0, 1/3)", "equivalent_wavevectors": 6, "frequency_cm-1": 30, "speed_km_per_s": 3.2, "lifetime_ps": 50, "percent_of_heat": 3.3}, {"branch": 3, "at": "q = (0, 1/7, 1/3)", "equivalent_wavevectors": 6, "frequency_cm-1": 64, "speed_km_per_s": 5.9, "lifetime_ps": 12, "percent_of_heat": 2.5}, {"branch": 3, "at": "q = (0, 0, 1/3)", "equivalent_wavevectors": 2, "frequency_cm-1": 48, "speed_km_per_s": 6.0, "lifetime_ps": 26, "percent_of_heat": 2.5}], "heat_capacity_weighted_anharmonic_linewidth_percent_of_frequency": 2.3, "cubic_forces_at_classical_thermal_displacements_percent_of_harmonic": 18, "four_phonon_percent_of_heat_carrying_phonons_scattering": 5, "tunnelling_percent_of_conductivity": 7}, "structure": {"cell": {"a": 8.179, "c": 14.559}, "sites": [["Zr", "6c", 0, 0, 0.2232], ["Nb", "18f", 0.0217, 0.2094, 0.4224], ["O", "18f", 0.0219, 0.2042, 0.6722], ["O", "18f", 0.0799, 0.503, 0.8302]], "relaxed_in": "r²SCAN", "starting_structure": "a guess, made by putting other elements into another crystal's structure, and relaxing or resizing it with learned potentials"}, "ground_state": {"method": "r²SCAN", "program": "dft", "energy_above_hull_meV_per_atom": 0, "magnetic_order": "none"}, "notes_on_the_results": {"notes": ["The conductivity would be 5% higher without four-phonon scattering, and unchanged in the relaxation-time approximation.", "Our own correction for the longest sound waves, which phono3py's mesh samples poorly, gives 15% of the conductivity.", "Tunnelling isn't calculated again for the mean values without four-phonon scattering, with one isotope of each element and in grains, but is held at 0.38 W/(m K).", "By the fitted force constants, the lowest optical mode at Γ is 123 cm⁻¹, moving the atoms mostly perpendicular to c, with 56% of its kinetic energy on Nb and 41% on O (39% on O2); and the lowest mode of the waves that double the cell, at q = (1/2, 0, 1/2), is 56 cm⁻¹, moving the atoms mostly perpendicular to c, with 63% of its kinetic energy on Nb, 20% on Zr and 17% on O.", "A separate calculation of its harmonic spectrum, by frozen waves, found no imaginary mode at its own wavevectors."]}, "run_times": {"this_property": ["Drawing of randomly displaced supercells: 3 s on 4 vCPUs (Intel Xeon).", "r²SCAN single point, 74 runs: from 10 s (80 atoms, 4 k-points) to 71 s (100 atoms, 18 k-points) on 16 vCPUs, summing to 29 min.", "r²SCAN DFPT permittivity and Born charges with their ground state (20 atoms, 80 k-points, further k-points of its own for the field's response): 25 s on 16 vCPUs (AMD EPYC).", "phono3py and FourPhonon, phonon Boltzmann transport with three-phonon scattering and randomly sampled four-phonon processes, after a fit of force constants to given forces (20 atoms, 441 three-phonon q-points): 4.9 min on 16 vCPUs (AMD EPYC).", "Together these used 9.2 vCPU-hours."]}}